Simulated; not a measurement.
{"film": "amorphous Ga–Zn oxide (Ga:Zn = 1:2)", "defect": "one added Cl", "series": "Added Cl atoms in amorphous Ga–Zn oxide (Ga:Zn = 1:2), from site to site", "method": "Plane-wave PAW DFT in our DFT code, at the one k-point (¼, ¼, ¼) and at the film's own fixed lattice. r²SCAN found the structures, with the middle of a smooth cutoff at 330 eV in the searches and then at 540 eV. HSE06, DD-PBE0 and HISS are single points at those structures, at 510 eV. DD-PBE0 has 1/ε∞ = 0.302 of exact exchange, by the film's calculated ε∞, and HISS is a double range-separated hybrid. An even number of electrons was relaxed without spin, and then tested for a lower magnetic state in r²SCAN, but not in the hybrids. \"HSE06, relaxed\" is no single point, but has each structure converged again in HSE06. At each charge DFT relaxed starting structures about the site. Where a first round of those gave a form of the wanted sort, with an even number of electrons, a learned potential proposed more. The lowest form of that sort was taken, which needn't be the lowest in the cell. Where hops were searched, it then settled, step by step, into any lower minimum that it reaches with its charge kept, either over less than 0.2 eV or, if that minimum is no hop away, by a way no higher than its lowest hop. The film wasn't annealed about it. Only the ion Cl⁻ was searched, between the film's atoms or in the place of an O that it pushes out. The first starts lay within about 3.5 Å of the chosen O, and were followed wherever they relaxed to. A hop moves the defect by over 1.5 Å, or changes which anions are bonded to each other. It keeps its charge all the way, and in r²SCAN has a barrier back of at least 0.15 eV. Ways on which the charge leaves for a band weren't aimed at, and don't count. A move of under 2.5 Å counts only if the ion both loses a metal and gains one. Changing places with an O was hardly searched. A hop may only cross the void that it's in, and leaving that can take several times as much, so the lowest doesn't show how mobile it is. A hop's barrier is r²SCAN's highest saddle over the start, with no zero-point energy or correction for images. Where it has several, those within 0.1 eV of that one were tested too, and some lower ones, as where its prefactor is large. Its rate adds the waiting time over any of them that lengthens the wait by a quarter or more in some method. An untested one may still be the slowest. A rate is along that one way, and counts no time in any minimum but the start. A hop's end may fall further. A single hop may be undone, so these aren't the activation energies of diffusion. Climbing-image nudged elastic bands (NEBs) ran towards the likeliest neighbouring minima. A saddle was sought at each hump, and any that converged was relaxed down both sides, until saddles, or NEBs with no hump, joined the two ends, or a few rounds had run. The lowest hops found are given, with each sort of end in turn. Rates are from harmonic transition-state theory with quantum modes and no thermal expansion, times Skodje and Truhlar's tunnelling factor for a parabolic barrier. A prefactor is one saddle's rate divided by exp(−barrier/kT), so it includes the zero-point energy, which the barrier leaves out. Every method's rate has r²SCAN's prefactor, in which any other mode within 15 cm⁻¹ of zero counts as 15. The modes are the whole cell's, at the lower cutoff. Structures and charges are r²SCAN's. A way that was still unjoined after a few rounds of NEBs was dropped, unless those put it under every joined hop, in which case more were run. In, Ga and Zn count as bonded to O, F or N within 2.65, 2.35 and 2.5 Å, and to Cl within 0.35 more. Two anions are bonded within 2.1 Å, or 2.3 with Cl. A metal's count of O leaves out an added O₂. Its bond to O is broken or made if it passes that length by 0.15 Å on both sides.", "film's_making": "The film is modelled by 7 cubic, periodic and stoichiometric cells of 156 atoms, with no surface and no hydrogen of their own. A learned potential cooled each from a melt, at 30 K/ps from 1,900 to 700 K, at no pressure. Most compositions were cooled more slowly, but those like this one then tend to crystallise. 1 more of this film's cells was dropped for beginning to crystallise. r²SCAN relaxed the cells to zero pressure, though a cube keeps a shear stress of about 1 GPa, and aged them: it put a vacancy (neutral, and +2) or a proton at each O, or a hydride beside each metal atom, relaxed, undid that and relaxed again, and kept any form that was over 0.04 eV lower with no O–O or metal–metal bond. A wider search can still find lower ones. A sputtered or ALD film isn't made so, and its structure may differ.", "known_errors": "At 14 sites of seven such defects in two compositions, r²SCAN's search was repeated with about twice the starts and paths. Two, of F and Cl in an O's place, found lower starts and hadn't ended. Of the others' 14 lowest barriers, eight stayed within 0.05 eV, and six fell, by 3 to 23%, so a lower hop is often missed. Converged again in cells four times as large, in r²SCAN at the lower cutoff, 13 barriers moved by 0.06 eV (root mean square; 4% of their mean), and one of them by about 20%. Another, which moves 26 atoms, didn't converge there. At the same structures, 94 r²SCAN barriers, none of them O₂'s, differed in VASP by 0.05 eV (root mean square; 4% of their mean), and the oxide ion's by 9%. Against the RPA at the same structures, 131 barriers of F, Cl, N₂ and the oxide ion differed by 8% in r²SCAN, 4% in HSE06, 5% in DD-PBE0 and 14% in HISS (root mean squares, over their mean of 1.3 eV). These defects' prefactors weren't tested, and nor was the harmonic approximation.", "lab_check": "We know of no measured barrier or rate that is surely this defect's, so these values are unchecked.", "cell": {"atoms": "Ga24 Zn48 O84", "side_Å": 12.56, "film's_density_g/cm³": 5.14}, "site": "cell 1, site 123, an O that was chosen at random, apart from its cell's others", "charges": [{"charge": "−1", "start": {"it_is": "a chloride ion", "its_anions": [{"atom": "Cl", "its_metals_(and_how_many_O_each_has)": "Zn at 2.34 Å (4 O), Zn at 2.39 Å (4 O), Zn at 2.55 Å (4 O)", "Bader_charge_e": -0.65}]}, "search": "21 relaxations at neighbouring places, 27 NEBs and 21 saddles, some of which may be the same", "hops": [{"hop": "Cl moves to another place", "its_move_Å": 3.6, "its_metals": {"kept": "Zn", "lost": "Zn2", "gained": "Zn"}, "saddles_on_the_way": 1, "film's_change": {"furthest_move": "Cl by 3.60 Å", "move_over_0.5_Å": "1 Cl, 1 Zn and 2 O", "bonds_broken": "2 Zn–O"}, "saddle": {"its_unstable_mode_moves_most": "Cl", "its_anions": [{"atom": "Cl", "its_metals_(and_how_many_O_each_has)": "Zn at 2.24 Å (4 O), Zn at 2.28 Å (4 O)", "Bader_charge_e": -0.64}], "atoms_within_3.5_Å_of_the_moving_Cl_xyz": "Cl 0.00 0.00 0.00; Zn -1.01 -1.68 -1.09; Zn -1.40 -0.14 1.79; O 2.53 0.54 -0.76; O -0.29 1.44 2.50; O -2.54 -1.31 0.57; Zn 2.07 -0.72 -2.07; O 0.44 -1.69 -2.55; O 0.38 3.05 -0.39; Zn 2.05 2.36 -0.36; Zn -0.47 2.95 1.28; O -0.86 -3.34 0.13", "imaginary_wavenumber_cm⁻¹": 79}, "end": {"it_is": "a chloride ion", "its_anions": [{"atom": "Cl", "its_metals_(and_how_many_O_each_has)": "Zn at 2.34 Å (3 O), Zn at 2.49 Å (4 O)", "Bader_charge_e": -0.66}]}, "end_over_the_start_eV": {"r²SCAN": -0.41, "HSE06": -0.46, "DD-PBE0": -0.45, "HISS": -0.51, "HSE06, relaxed": -0.46}, "barrier_eV": {"r²SCAN": 0.54, "HSE06": 0.51, "DD-PBE0": 0.5, "HISS": 0.42, "HSE06, relaxed": 0.52}, "barrier's_range_across_methods": {"eV": 0.12, "percent_of_their_mean": 24}, "zero-point_change_eV": 0.03, "rates": {"100 °C": {"prefactor_THz": 3.2, "log10_of_the_rate_per_second": {"r²SCAN": 5.2, "HSE06": 5.6, "DD-PBE0": 5.7, "HISS": 6.8, "HSE06, relaxed": 5.5}, "range_in_decades": 1.6}, "250 °C": {"prefactor_THz": 4.0, "log10_of_the_rate_per_second": {"r²SCAN": 7.4, "HSE06": 7.7, "DD-PBE0": 7.8, "HISS": 8.6, "HSE06, relaxed": 7.6}, "range_in_decades": 1.1}, "400 °C": {"prefactor_THz": 4.5, "log10_of_the_rate_per_second": {"r²SCAN": 8.6, "HSE06": 8.8, "DD-PBE0": 8.9, "HISS": 9.5, "HSE06, relaxed": 8.8}, "range_in_decades": 0.9}}}, {"hop": "Cl moves to another place", "its_move_Å": 2.84, "its_metals": {"kept": "Zn2", "lost": "Zn", "gained": "GaZn"}, "saddles_on_the_way": 2, "film's_change": {"furthest_move": "O by 2.92 Å", "move_over_0.5_Å": "5 O, 1 Cl, 5 Zn and 1 Ga", "bonds_broken": "1 Ga–O and 6 Zn–O", "bonds_made": "1 Ga–O and 5 Zn–O"}, "saddle": {"its_unstable_mode_moves_most": "Cl", "its_anions": [{"atom": "Cl", "its_metals_(and_how_many_O_each_has)": "Zn at 2.24 Å (3 O), Zn at 2.33 Å (3 O)", "Bader_charge_e": -0.65}], "atoms_within_3.5_Å_of_the_moving_Cl_xyz": "Cl 0.00 0.00 0.00; Zn -0.06 2.23 0.09; Zn 0.50 0.63 -2.19; O 0.42 -2.58 -0.20; Ga -1.27 -2.57 0.44; Zn 1.85 -2.16 0.99; O -0.31 2.43 -1.81; O -1.63 2.37 1.35; Zn -2.89 1.36 0.47; O 0.35 0.49 3.20; O -1.50 -1.97 2.14; O 1.09 2.74 1.55", "imaginary_wavenumber_cm⁻¹": 59}, "end": {"it_is": "a chloride ion", "its_anions": [{"atom": "Cl", "its_metals_(and_how_many_O_each_has)": "Zn at 2.31 Å (3 O), Zn at 2.45 Å (3 O), Ga at 2.67 Å (4 O), Zn at 2.71 Å (3 O)", "Bader_charge_e": -0.66}]}, "end_over_the_start_eV": {"r²SCAN": 1.48, "HSE06": 1.49, "DD-PBE0": 1.54, "HISS": 1.6, "HSE06, relaxed": 1.49}, "barrier_eV": {"r²SCAN": 1.86, "HSE06": 1.84, "DD-PBE0": 1.87, "HISS": 1.91, "HSE06, relaxed": 1.84}, "barrier's_range_across_methods": {"eV": 0.07, "percent_of_their_mean": 4}, "zero-point_change_eV": 0.01, "other_saddles_that_slow_it": [{"over_r²SCAN's_highest_eV": {"r²SCAN": -0.22, "HSE06": -0.23, "DD-PBE0": -0.23, "HISS": -0.22}, "imaginary_wavenumber_cm⁻¹": 42, "zero-point_change_eV": 0.01, "prefactor_THz": {"100 °C": 6.9, "250 °C": 7.7, "400 °C": 8.0}}], "rates": {"100 °C": {"prefactor_THz": 73.0, "log10_of_the_rate_per_second": {"r²SCAN": -11.3, "HSE06": -11.1, "DD-PBE0": -11.5, "HISS": -12.0, "HSE06, relaxed": -11.0}, "range_in_decades": 0.9}, "250 °C": {"prefactor_THz": 83.0, "log10_of_the_rate_per_second": {"r²SCAN": -4.0, "HSE06": -3.9, "DD-PBE0": -4.2, "HISS": -4.5, "HSE06, relaxed": -3.9}, "range_in_decades": 0.7}, "400 °C": {"prefactor_THz": 88.0, "log10_of_the_rate_per_second": {"r²SCAN": -0.1, "HSE06": 0.1, "DD-PBE0": -0.2, "HISS": -0.5, "HSE06, relaxed": 0.1}, "range_in_decades": 0.5}}, "notes": ["Its rates count the other saddle given too, while the barrier and the prefactor beside them are those of r²SCAN's highest alone. A height over it is from single points at both saddles, as the search left them, with spin tested only at a narrow gap. Relaxed HSE06 takes HSE06's."]}], "barriers_of_the_other_hops_that_were_found,_in_r²SCAN_at_the_lower_cutoff_eV": [2.92], "notes": ["r²SCAN's search also met a minimum 0.41 eV under the start, with the defect 3.6 Å away and 4 of the atoms moved by over 0.5 Å."]}], "note_on_the_runs": "A run of rough relaxations has up to four, with the time of all and the steps of the longest.", "run_times": ["rough r²SCAN relaxations of a search, in our DFT code, 6 runs (157 atoms): 141 to 822 s each on 4 vCPUs (AMD EPYC, AMD EPYC 9755, Intel Xeon).", "rough r²SCAN bands, with their saddles and descents, in our DFT code, 27 runs (157 atoms): 150 to 2,603 s each on 4 vCPUs (AMD EPYC, AMD EPYC 9755, Intel Xeon).", "r²SCAN saddle search and single point, in our DFT code, 2 runs (157 atoms): 260 to 356 s each on 8 vCPUs (AMD EPYC 9755, Intel Xeon).", "single points in HSE06, DD-PBE0, HISS, with the search for lower states, in our DFT code, 4 runs (157 atoms): 36 to 39 s each on one H100.", "HSE06 saddle search and single point, in our DFT code, 2 runs (157 atoms): 24 s each on one H100.", "r²SCAN relaxation and single point, in our DFT code, 2 runs (157 atoms): 288 to 354 s each on 8 vCPUs (Intel Xeon).", "HSE06 relaxation and single point, in our DFT code, 2 runs (157 atoms): 20 to 21 s each on one H100.", "the whole cell's rough r²SCAN force constants, by finite differences, in our DFT code, 4 runs (157 atoms): 150 to 205 s each on one H100.", "single points in r²SCAN, HSE06, DD-PBE0, HISS, with the search for lower states, in our DFT code, 2 runs (157 atoms): 39 to 44 s each on one H100."]}